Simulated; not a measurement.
{"material": "Fd-3m La₂Hf₂O₇(110) on P-3m1 BaMg₂P₂(0001)", "family": "junctions of semiconductors and insulators", "design": {"substrate": "BaMg2P2", "film": "La2Hf2O7", "fit": 1}, "method": "One abrupt interface between two stoichiometric slabs in vacuum, at 0 K, with the film strained to the substrate. Indices are on the axes of each space group's standard setting. Each crystal was relaxed beforehand in r²SCAN+rVV10 in VASP. The learned potential PET-MAD ranked its faces and endings, and with D3 chose the arrangement, and but for magnetic metals and some other magnets set the film's thinning and inner displacements and each slab's far face, which DFT holds as they are. r²SCAN+rVV10 in our DFT code (PAW, 480 eV, dipole correction) relaxed up to 6 Å on each side of the interface, and the same atoms of each slab alone, for up to three pairs of endings. The values are those of the pair with the highest work of separation less the cost of its two cuts, which is the potential's less what the bare slabs gain in DFT. Band edges are those of the unstrained bulk crystals in HSE06, plus any spin–orbit shift from r²SCAN in VASP, lined up by the atoms' potentials in each slab's middle, and followed to the interface along any field there.", "check_against_measurements": {"summary": "The valence offsets were compared with published measurements on 103 pairs, whatever face was measured, and the conduction offsets on 40, many of them derived from measured gaps. They were 0.91 and 0.93 eV off (root mean square). Half of the valence offsets were within 0.38 eV, but 19 missed by over 1 eV, and the worst by 3.9 eV. Sorted afterwards, those with a face that is said to be made neutral by a partly filled plane, or with a warning of a field, did no better than predicting no change, and those with a gap of over 6 eV were about 1.2 eV off. The work and the dipole are unchecked. About a fifth of the library was added after this comparison: most of its magnets, ordered alloys and semimetals, every crystal of over 24 atoms, and those with Pr, Nd or a noble gas.", "properties": {"valence offset": {"bar": "missed, with a mean error in a change of 0.92 eV, against a bar of 0.35 and 1.76 for predicting no change", "least_change_taken_as_resolved": "0.95 eV"}, "conduction offset": {"bar": "missed, with a mean error in a change of 0.70 eV, against a bar of 0.35 and 1.42 for predicting no change", "least_change_taken_as_resolved": "0.95 eV"}}}, "known_limit": "Our DFT code often warns that a k-mesh, which is shifted off Γ, lacks the crystal's symmetry. For 107 bulk crystals with that warning, the HSE06 gaps were within 0.1 eV of VASP's. Its effect on the slabs is untested.", "warnings": ["Nothing tests how far the two crystals would react in time, or whether this interface could be grown. Other faces, endings or oxygen contents can give very different values."], "caution": "Some of these results are doubtful; see the notes after them.", "substrate": {"formula": "BaMg2P2", "space_group": "P-3m1", "lattice_lengths_A": [4.35, 4.35, 7.578], "face": "(0001)", "cells_in_the_ending": 1, "outer_planes_before_relaxing": "Mg, P at 0.8 Å, Ba at 2.9 Å", "on_the_relaxed_bare_face": "each element's outermost atom lies at a depth of 0.0 Å for Mg, 0.6 Å for P and 2.7 Å for Ba", "hse06_gap_eV": 1.76, "r2scan_rvv10_gap_without_spin_orbit_coupling_eV": 1.44, "spin_orbit_coupling_included": true, "bare_ionisation_energy_eV": 4.38, "bare_electron_affinity_eV": 2.63}, "film": {"formula": "La2Hf2O7", "space_group": "Fd-3m", "lattice_lengths_A": [10.736, 10.736, 10.736], "face": "(110)", "cells_in_the_ending": 1, "outer_planes_before_relaxing": "O₂, LaHf at 0.3 Å, O₂ at 0.7 Å, La₂Hf₂O₆ at 2.2 Å (the cut goes through a plane of O₄, and leaves it partly filled, with O₂)", "on_the_relaxed_bare_face": "each element's outermost atom lies at a depth of 0.0 Å for O, 0.2 Å for La and 0.3 Å for Hf", "note": "The lattice lengths are the unstrained crystal's, and the bare levels the strained film's.", "hse06_gap_eV": 5.9, "r2scan_rvv10_gap_without_spin_orbit_coupling_eV": 4.76, "spin_orbit_coupling_included": true, "bare_ionisation_energy_eV": 6.71, "bare_electron_affinity_eV": 0.8}, "fit": "2 cells of La₂Hf₂O₇(110) on 10 of BaMg₂P₂(0001), with [1-10] along [1-100], in 163.9 Å² and 370 atoms; the film is strained by +1.3% and −0.8% in the plane and −0.1% along its normal", "values": {"valence_offset_eV": -3.09, "conduction_offset_eV": 1.06, "work_of_separation_J_per_m2": 0.87, "shortest_distance_across_A": 1.98, "interface_dipole_eV": -0.76, "alignment": "straddling (type I), with the lower conduction edge in BaMg₂P₂ and the higher valence edge in BaMg₂P₂"}, "standard_errors": {}, "definitions": {"valence_offset_eV": "The film's valence edge less the substrate's.", "conduction_offset_eV": "The film's conduction edge less the substrate's.", "work_of_separation_J_per_m2": "The energy to part the interface into two relaxed slabs, with the film still strained.", "shortest_distance_across_A": "The shortest distance between an atom of the substrate and one of the film.", "interface_dipole_eV": "How far joining raises the film's levels against the substrate's, from where a common vacuum level puts them."}, "search": ["the learned potential PET-MAD, with D3's dispersion, relaxed 32 placings, and has a work of separation of 0.86 J/m² for this one", "BaMg₂P₂ ends, before relaxing and in one cell of its face, in Mg, P at 0.8 Å, Ba at 2.9 Å", "La₂Hf₂O₇ ends, before relaxing and in one cell of its face, in O₂, LaHf at 0.3 Å, O₂ at 0.7 Å, La₂Hf₂O₆ at 2.2 Å (the cut goes through a plane of O₄, and leaves it partly filled, with O₂)"], "other_endings": [], "bonding": "shortest distance across 1.98 Å (O–Mg, the film's atom first); contacts within 1.17 times their covalent radii and 0.7 Å of both atoms' shortest: O–Mg 3.7 per nm² at 1.98–2.12 Å, Hf–P 1.2 per nm² at 2.84–3.06 Å, La–P 1.2 per nm² at 2.98–3.05 Å", "structure": {"cell_A": [[0.0, 7.534, 0.0], [-21.75, 0.0, 0.0], [0.0, 0.0, 56.0]], "symbols": "Mg P Ba P Mg Mg P Ba P Mg Mg P Ba P Mg Mg P Ba P Mg Mg P Ba P Mg Mg P Ba P Mg Mg P Ba P Mg Mg P Ba P Mg Mg P Ba P Mg Mg P Ba P Mg Mg P Ba P Mg Mg P Ba P Mg Mg P Ba P Mg Mg P Ba P Mg Mg P Ba P Mg Mg P Ba P Mg Mg P Ba P Mg Mg P Ba P Mg Mg P Ba P Mg Mg P Ba P Mg Mg P Ba P Mg Mg P Ba P Mg Mg P Ba P Mg Mg P Ba P Mg Mg P Ba P Mg Mg P Ba P Mg Mg P Ba P Mg Mg P Ba P Mg Mg P Ba P Mg Mg P Ba P Mg O O La Hf O O La La Hf Hf O O O O O O O O O O La La Hf Hf O O O O La La Hf Hf O O O O O O O O O O La La Hf Hf O O O O La La Hf Hf O O O O O O O O O O La La Hf Hf O O O O La La Hf Hf O O O O O O O O O O La La Hf Hf O O O O La La Hf Hf O O O O O O O O La Hf O O O O La Hf O O La La Hf Hf O O O O O O O O O O La La Hf Hf O O O O La La Hf Hf O O O O O O O O O O La La Hf Hf O O O O La La Hf Hf O O O O O O O O O O La La Hf Hf O O O O La La Hf Hf O O O O O O O O O O La La Hf Hf O O O O La La Hf Hf O O O O O O O O La Hf O O", "substrate_atoms": 150, "positions_from_the_learned_potential_A": [[-15.23, 1.26, 7.06], [-17.4, 2.51, 7.62], [-17.4, 0.0, 9.8], [-15.23, 1.26, 11.88], [-17.4, 2.51, 12.64], [-15.23, 1.26, 14.5], [-17.4, 2.51, 15.26], [-17.4, -0.0, 17.36], [-15.23, 1.26, 19.46], [-17.4, 2.51, 20.22], [-15.23, 1.26, 22.08], [-17.4, 2.51, 22.84], [-17.41, 0.02, 24.99], [-15.24, 1.24, 27.27], [-17.16, 2.76, 27.93], [-17.41, 5.02, 7.06], [-19.58, 6.28, 7.62], [-19.57, 3.77, 9.8], [-17.4, 5.02, 11.88], [-19.58, 6.28, 12.64], [-17.4, 5.02, 14.5], [-19.58, 6.28, 15.26], [-19.58, 3.77, 17.36], [-17.4, 5.02, 19.46], [-19.58, 6.28, 20.22], [-17.4, 5.02, 22.08], [-19.58, 6.28, 22.84], [-19.57, 3.78, 24.93], [-17.59, 5.13, 27.23], [-20.01, 6.39, 27.58], [-10.88, 1.26, 7.06], [-13.05, 2.51, 7.62], [-13.05, 0.0, 9.8], [-10.88, 1.26, 11.88], [-13.05, 2.51, 12.64], [-10.88, 1.26, 14.5], [-13.05, 2.51, 15.26], [-13.05, -0.0, 17.36], [-10.88, 1.26, 19.46], [-13.05, 2.51, 20.22], [-10.88, 1.26, 22.08], [-13.05, 2.51, 22.84], [-13.06, 7.49, 24.97], [-10.95, 1.17, 26.96], [-13.05, 2.5, 27.69], [-13.06, 5.02, 7.06], [-15.23, 6.28, 7.62], [-15.22, 3.77, 9.8], [-13.05, 5.02, 11.88], [-15.23, 6.28, 12.64], [-13.05, 5.02, 14.5], [-15.23, 6.28, 15.26], [-15.23, 3.77, 17.36], [-13.05, 5.02, 19.46], [-15.23, 6.28, 20.22], [-13.05, 5.02, 22.08], [-15.23, 6.28, 22.84], [-15.24, 3.76, 24.95], [-13.02, 5.01, 27.16], [-15.23, 6.23, 27.74], [-6.53, 1.26, 7.06], [-8.7, 2.51, 7.62], [-8.7, 0.0, 9.8], [-6.52, 1.26, 11.88], [-8.7, 2.51, 12.64], [-6.52, 1.26, 14.5], [-8.7, 2.51, 15.26], [-8.7, -0.0, 17.36], [-6.52, 1.26, 19.46], [-8.7, 2.51, 20.22], [-6.52, 1.26, 22.08], [-8.7, 2.51, 22.84], [-8.68, 7.53, 24.98], [-6.55, 1.22, 27.16], [-9.1, 2.67, 27.62], [-8.71, 5.02, 7.06], [-10.88, 6.28, 7.62], [-10.87, 3.77, 9.8], [-8.7, 5.02, 11.88], [-10.88, 6.28, 12.64], [-8.7, 5.02, 14.5], [-10.88, 6.28, 15.26], [-10.88, 3.77, 17.36], [-8.7, 5.02, 19.46], [-10.88, 6.28, 20.22], [-8.7, 5.02, 22.08], [-10.88, 6.28, 22.84], [-10.9, 3.8, 24.9], [-8.52, 5.02, 27.05], [-10.66, 6.29, 27.98], [-2.18, 1.26, 7.06], [-4.35, 2.51, 7.62], [-4.35, 0.0, 9.8], [-2.17, 1.26, 11.88], [-4.35, 2.51, 12.64], [-2.17, 1.26, 14.5], [-4.35, 2.51, 15.26], [-4.35, -0.0, 17.36], [-2.17, 1.26, 19.46], [-4.35, 2.51, 20.22], [-2.17, 1.26, 22.08], [-4.35, 2.51, 22.84], [-4.34, 7.51, 24.95], [-2.09, 1.27, 27.19], [-4.28, 2.49, 27.67], [-4.36, 5.02, 7.06], [-6.53, 6.28, 7.62], [-6.52, 3.77, 9.8], [-4.35, 5.02, 11.88], [-6.52, 6.28, 12.64], [-4.35, 5.02, 14.5], [-6.52, 6.28, 15.26], [-6.52, 3.77, 17.36], [-4.35, 5.02, 19.46], [-6.52, 6.28, 20.22], [-4.35, 5.02, 22.08], [-6.52, 6.28, 22.84], [-6.49, 3.75, 24.95], [-4.26, 4.98, 27.02], [-6.24, 6.2, 27.92], [-19.58, 1.26, 7.06], [-0.0, 2.51, 7.62], [-21.75, 0.0, 9.8], [-19.58, 1.26, 11.88], [-0.0, 2.51, 12.64], [-19.58, 1.26, 14.5], [-0.0, 2.51, 15.26], [0.0, 0.0, 17.36], [-19.58, 1.26, 19.46], [-0.0, 2.51, 20.22], [-19.58, 1.26, 22.08], [-0.0, 2.51, 22.84], [-0.03, 0.08, 24.89], [-19.47, 1.3, 27.01], [-21.51, 2.7, 27.91], [-0.01, 5.02, 7.06], [-2.18, 6.28, 7.62], [-2.17, 3.77, 9.8], [-0.0, 5.02, 11.88], [-2.17, 6.28, 12.64], [-0.0, 5.02, 14.5], [-2.17, 6.28, 15.26], [-2.17, 3.77, 17.36], [-0.0, 5.02, 19.46], [-2.17, 6.28, 20.22], [-0.0, 5.02, 22.08], [-2.17, 6.28, 22.84], [-2.17, 3.7, 24.91], [-0.1, 5.01, 26.73], [-2.14, 6.29, 27.59], [-9.32, 2.9, 48.93], [-9.33, 6.28, 48.94], [-7.86, 0.85, 48.72], [-8.21, 4.6, 48.58], [-17.56, 6.05, 48.35], [-17.56, 3.14, 48.35], [-10.75, 6.51, 46.96], [-10.75, 2.69, 46.95], [-16.33, 6.39, 46.79], [-16.32, 2.81, 46.78], [-9.12, 0.83, 46.89], [-11.96, 4.6, 46.83], [-15.38, 4.6, 46.88], [-16.73, 0.83, 47.17], [-8.91, 4.59, 46.78], [-12.29, 0.83, 46.86], [-6.7, 6.18, 45.28], [-14.8, 6.83, 45.42], [-14.8, 2.37, 45.42], [-6.7, 3.02, 45.28], [-13.45, 4.6, 45.13], [-8.18, 0.83, 44.85], [-8.09, 4.6, 44.89], [-13.39, 0.83, 45.09], [-9.36, 3.04, 44.6], [-12.1, 2.37, 44.6], [-12.1, 6.82, 44.59], [-9.36, 6.16, 44.6], [-16.18, 2.71, 43.08], [-16.18, 6.48, 43.08], [-10.74, 2.72, 43.08], [-10.74, 6.48, 43.08], [-14.82, 4.6, 43.08], [-6.67, 0.83, 43.08], [-9.87, 0.83, 43.07], [-11.62, 4.6, 43.08], [-14.33, 0.83, 43.08], [-7.15, 4.6, 43.08], [-12.1, 2.38, 41.52], [-9.38, 3.05, 41.52], [-9.39, 6.15, 41.52], [-12.1, 6.82, 41.52], [-8.02, 0.83, 41.18], [-13.46, 4.6, 41.18], [-13.46, 0.83, 41.18], [-8.02, 4.6, 41.18], [-14.82, 6.82, 40.84], [-6.66, 6.15, 40.84], [-6.66, 3.05, 40.84], [-14.82, 2.38, 40.84], [-10.74, 6.48, 39.28], [-10.74, 2.71, 39.29], [-16.18, 6.48, 39.29], [-16.18, 2.72, 39.28], [-9.38, 0.83, 39.29], [-12.11, 4.6, 39.29], [-15.3, 4.6, 39.28], [-17.05, 0.83, 39.29], [-8.89, 4.6, 39.29], [-12.59, 0.83, 39.29], [-17.54, 6.15, 37.73], [-14.82, 6.82, 37.73], [-14.82, 2.38, 37.73], [-17.54, 3.05, 37.73], [-13.46, 4.6, 37.39], [-8.02, 0.83, 37.39], [-8.02, 4.6, 37.39], [-13.46, 0.83, 37.39], [-9.38, 3.05, 37.05], [-12.1, 2.38, 37.05], [-12.1, 6.82, 37.05], [-9.39, 6.14, 37.05], [-16.11, 2.7, 35.55], [-16.09, 6.52, 35.56], [-10.79, 2.73, 35.52], [-10.79, 6.47, 35.53], [-14.79, 4.59, 35.46], [-17.52, 0.84, 35.51], [-9.88, 0.84, 35.51], [-11.6, 4.6, 35.54], [-14.33, 0.85, 35.46], [-7.14, 4.64, 35.48], [-12.13, 2.39, 33.99], [-9.39, 3.06, 33.97], [-9.37, 6.15, 34.01], [-12.11, 6.83, 34.0], [-8.19, 0.84, 33.78], [-13.47, 4.57, 33.42], [-13.38, 0.83, 33.46], [-8.09, 4.6, 33.66], [-14.75, 6.77, 33.24], [-17.56, 6.23, 33.38], [-17.58, 3.0, 33.17], [-14.81, 2.35, 33.1], [-10.74, 6.52, 31.78], [-10.74, 2.69, 31.69], [-16.27, 6.37, 31.91], [-16.28, 2.77, 31.74], [-9.16, 0.86, 31.76], [-11.97, 4.58, 31.76], [-15.36, 4.57, 31.65], [-16.52, 0.78, 31.35], [-8.89, 4.63, 31.75], [-12.3, 0.86, 31.72], [-17.57, 5.97, 30.45], [-17.53, 2.97, 29.99], [-7.76, 0.96, 29.89], [-8.26, 4.67, 29.85], [-9.31, 2.9, 29.58], [-9.64, 6.28, 29.71], [-20.19, 2.9, 48.93], [-20.2, 6.28, 48.94], [-18.74, 0.85, 48.72], [-19.08, 4.6, 48.58], [-6.69, 6.05, 48.35], [-6.68, 3.14, 48.35], [-21.63, 6.51, 46.96], [-21.63, 2.69, 46.95], [-5.45, 6.39, 46.79], [-5.45, 2.81, 46.78], [-20.0, 0.83, 46.89], [-1.09, 4.6, 46.83], [-4.5, 4.6, 46.88], [-5.85, 0.83, 47.17], [-19.78, 4.59, 46.78], [-1.41, 0.83, 46.86], [-17.57, 6.18, 45.28], [-3.92, 6.83, 45.42], [-3.93, 2.37, 45.42], [-17.57, 3.02, 45.28], [-2.58, 4.6, 45.13], [-19.06, 0.83, 44.85], [-18.96, 4.6, 44.89], [-2.52, 0.83, 45.09], [-20.24, 3.04, 44.6], [-1.22, 2.37, 44.6], [-1.23, 6.82, 44.59], [-20.24, 6.16, 44.6], [-5.31, 2.71, 43.08], [-5.3, 6.48, 43.08], [-21.62, 2.72, 43.08], [-21.62, 6.48, 43.08], [-3.94, 4.6, 43.08], [-17.54, 0.83, 43.08], [-20.74, 0.83, 43.07], [-0.74, 4.6, 43.08], [-3.46, 0.83, 43.08], [-18.03, 4.6, 43.08], [-1.23, 2.38, 41.52], [-20.26, 3.05, 41.52], [-20.26, 6.15, 41.52], [-1.22, 6.82, 41.52], [-18.9, 0.83, 41.18], [-2.59, 4.6, 41.18], [-2.59, 0.83, 41.18], [-18.9, 4.6, 41.18], [-3.94, 6.82, 40.84], [-17.54, 6.15, 40.84], [-17.54, 3.05, 40.84], [-3.95, 2.38, 40.84], [-21.62, 6.48, 39.28], [-21.62, 2.71, 39.29], [-5.31, 6.48, 39.29], [-5.3, 2.72, 39.28], [-20.25, 0.83, 39.29], [-1.23, 4.6, 39.29], [-4.43, 4.6, 39.28], [-6.18, 0.83, 39.29], [-19.77, 4.6, 39.29], [-1.72, 0.83, 39.29], [-6.66, 6.15, 37.73], [-3.94, 6.82, 37.73], [-3.95, 2.38, 37.73], [-6.66, 3.05, 37.73], [-2.59, 4.6, 37.39], [-18.9, 0.83, 37.39], [-18.9, 4.6, 37.39], [-2.59, 0.83, 37.39], [-20.26, 3.05, 37.05], [-1.23, 2.38, 37.05], [-1.22, 6.82, 37.05], [-20.26, 6.14, 37.05], [-5.21, 2.68, 35.53], [-5.23, 6.5, 35.55], [-21.67, 2.73, 35.52], [-21.67, 6.46, 35.51], [-3.9, 4.6, 35.43], [-6.62, 0.82, 35.52], [-20.76, 0.83, 35.49], [-0.71, 4.6, 35.55], [-3.44, 0.81, 35.44], [-18.01, 4.55, 35.49], [-1.25, 2.39, 33.98], [-20.25, 3.06, 33.99], [-20.27, 6.14, 33.94], [-1.27, 6.8, 33.98], [-19.07, 0.83, 33.75], [-2.6, 4.6, 33.37], [-2.5, 0.84, 33.43], [-18.95, 4.6, 33.67], [-3.93, 6.86, 33.04], [-6.71, 6.19, 33.16], [-6.7, 2.98, 33.33], [-3.91, 2.39, 33.14], [-21.57, 6.51, 31.67], [-21.56, 2.7, 31.7], [-5.43, 6.41, 31.72], [-5.46, 2.82, 31.82], [-19.95, 0.81, 31.65], [-1.06, 4.62, 31.72], [-4.51, 4.61, 31.63], [-5.76, 0.86, 31.31], [-19.67, 4.55, 31.75], [-1.35, 0.81, 31.73], [-6.67, 6.13, 29.97], [-6.76, 3.24, 30.34], [-18.51, 0.54, 29.84], [-19.02, 4.53, 29.88], [-20.52, 3.16, 29.6], [-20.1, 6.25, 29.56]], "relaxed_positions_A": [[-15.23, 1.26, 7.06], [-17.4, 2.51, 7.62], [-17.4, 0.0, 9.8], [-15.23, 1.26, 11.88], [-17.4, 2.51, 12.64], [-15.23, 1.26, 14.5], [-17.4, 2.51, 15.26], [-17.4, 0.0, 17.36], [-15.23, 1.26, 19.46], [-17.4, 2.51, 20.22], [-15.23, 1.26, 22.08], [-17.4, 2.51, 22.84], [-17.4, 0.02, 24.98], [-15.23, 1.23, 27.26], [-17.15, 2.76, 27.92], [-17.41, 5.02, 7.06], [-19.58, 6.28, 7.62], [-19.57, 3.77, 9.8], [-17.4, 5.02, 11.88], [-19.58, 6.28, 12.64], [-17.4, 5.02, 14.5], [-19.58, 6.28, 15.26], [-19.58, 3.77, 17.36], [-17.4, 5.02, 19.46], [-19.58, 6.28, 20.22], [-17.4, 5.02, 22.08], [-19.58, 6.28, 22.84], [-19.57, 3.78, 24.93], [-17.58, 5.14, 27.22], [-20.01, 6.4, 27.57], [-10.88, 1.26, 7.06], [-13.05, 2.51, 7.62], [-13.05, 0.0, 9.8], [-10.88, 1.26, 11.88], [-13.05, 2.51, 12.64], [-10.88, 1.26, 14.5], [-13.05, 2.51, 15.26], [-13.05, 0.0, 17.36], [-10.88, 1.26, 19.46], [-13.05, 2.51, 20.22], [-10.88, 1.26, 22.08], [-13.05, 2.51, 22.84], [-13.06, 7.48, 24.97], [-10.95, 1.18, 26.96], [-13.05, 2.49, 27.7], [-13.06, 5.02, 7.06], [-15.23, 6.28, 7.62], [-15.22, 3.77, 9.8], [-13.05, 5.02, 11.88], [-15.23, 6.28, 12.64], [-13.05, 5.02, 14.5], [-15.23, 6.28, 15.26], [-15.23, 3.77, 17.36], [-13.05, 5.02, 19.46], [-15.23, 6.28, 20.22], [-13.05, 5.02, 22.08], [-15.23, 6.28, 22.84], [-15.24, 3.76, 24.94], [-13.01, 5.01, 27.21], [-15.24, 6.22, 27.78], [-6.53, 1.26, 7.06], [-8.7, 2.51, 7.62], [-8.7, 0.0, 9.8], [-6.52, 1.26, 11.88], [-8.7, 2.51, 12.64], [-6.52, 1.26, 14.5], [-8.7, 2.51, 15.26], [-8.7, 0.0, 17.36], [-6.52, 1.26, 19.46], [-8.7, 2.51, 20.22], [-6.52, 1.26, 22.08], [-8.7, 2.51, 22.84], [-8.68, 7.53, 24.97], [-6.55, 1.23, 27.16], [-9.08, 2.67, 27.6], [-8.71, 5.02, 7.06], [-10.88, 6.28, 7.62], [-10.87, 3.77, 9.8], [-8.7, 5.02, 11.88], [-10.88, 6.28, 12.64], [-8.7, 5.02, 14.5], [-10.88, 6.28, 15.26], [-10.88, 3.77, 17.36], [-8.7, 5.02, 19.46], [-10.88, 6.28, 20.22], [-8.7, 5.02, 22.08], [-10.88, 6.28, 22.84], [-10.9, 3.81, 24.9], [-8.51, 5.03, 27.04], [-10.65, 6.29, 27.97], [-2.18, 1.26, 7.06], [-4.35, 2.51, 7.62], [-4.35, 0.0, 9.8], [-2.17, 1.26, 11.88], [-4.35, 2.51, 12.64], [-2.17, 1.26, 14.5], [-4.35, 2.51, 15.26], [-4.35, 0.0, 17.36], [-2.17, 1.26, 19.46], [-4.35, 2.51, 20.22], [-2.17, 1.26, 22.08], [-4.35, 2.51, 22.84], [-4.33, 7.51, 24.95], [-2.09, 1.28, 27.26], [-4.3, 2.5, 27.72], [-4.36, 5.02, 7.06], [-6.53, 6.28, 7.62], [-6.52, 3.77, 9.8], [-4.35, 5.02, 11.88], [-6.52, 6.28, 12.64], [-4.35, 5.02, 14.5], [-6.52, 6.28, 15.26], [-6.52, 3.77, 17.36], [-4.35, 5.02, 19.46], [-6.52, 6.28, 20.22], [-4.35, 5.02, 22.08], [-6.52, 6.28, 22.84], [-6.48, 3.75, 24.94], [-4.26, 4.97, 27.04], [-6.24, 6.21, 27.91], [-19.58, 1.26, 7.06], [-0.0, 2.51, 7.62], [-21.75, 0.0, 9.8], [-19.58, 1.26, 11.88], [0.0, 2.51, 12.64], [-19.58, 1.26, 14.5], [0.0, 2.51, 15.26], [0.0, 0.0, 17.36], [-19.58, 1.26, 19.46], [0.0, 2.51, 20.22], [-19.58, 1.26, 22.08], [0.0, 2.51, 22.84], [-0.03, 0.08, 24.89], [-19.44, 1.31, 27.02], [-21.5, 2.7, 27.91], [-0.01, 5.02, 7.06], [-2.18, 6.28, 7.62], [-2.17, 3.77, 9.8], [0.0, 5.02, 11.88], [-2.17, 6.28, 12.64], [0.0, 5.02, 14.5], [-2.17, 6.28, 15.26], [-2.17, 3.77, 17.36], [0.0, 5.02, 19.46], [-2.17, 6.28, 20.22], [0.0, 5.02, 22.08], [-2.17, 6.28, 22.84], [-2.18, 3.7, 24.92], [-0.11, 5.02, 26.75], [-2.14, 6.28, 27.61], [-9.32, 2.9, 48.93], [-9.33, 6.28, 48.93], [-7.86, 0.84, 48.72], [-8.21, 4.6, 48.58], [-17.56, 6.05, 48.35], [-17.56, 3.14, 48.35], [-10.76, 6.51, 46.96], [-10.76, 2.68, 46.94], [-16.33, 6.39, 46.78], [-16.32, 2.81, 46.78], [-9.12, 0.83, 46.89], [-11.96, 4.6, 46.83], [-15.38, 4.6, 46.88], [-16.73, 0.83, 47.17], [-8.91, 4.59, 46.77], [-12.29, 0.83, 46.86], [-6.7, 6.17, 45.28], [-14.8, 6.83, 45.42], [-14.8, 2.37, 45.41], [-6.7, 3.02, 45.28], [-13.45, 4.6, 45.13], [-8.18, 0.83, 44.85], [-8.09, 4.6, 44.89], [-13.39, 0.83, 45.09], [-9.36, 3.03, 44.59], [-12.1, 2.37, 44.59], [-12.1, 6.82, 44.59], [-9.36, 6.16, 44.59], [-16.18, 2.71, 43.07], [-16.18, 6.48, 43.07], [-10.75, 2.71, 43.07], [-10.74, 6.48, 43.07], [-14.82, 4.6, 43.07], [-6.67, 0.83, 43.07], [-9.87, 0.83, 43.07], [-11.62, 4.6, 43.07], [-14.33, 0.83, 43.07], [-7.15, 4.59, 43.07], [-12.1, 2.38, 41.52], [-9.38, 3.05, 41.52], [-9.39, 6.14, 41.52], [-12.1, 6.82, 41.52], [-8.03, 0.83, 41.18], [-13.46, 4.6, 41.18], [-13.46, 0.83, 41.18], [-8.02, 4.6, 41.18], [-14.82, 6.81, 40.83], [-6.67, 6.14, 40.84], [-6.66, 3.05, 40.83], [-14.83, 2.37, 40.84], [-10.74, 6.48, 39.28], [-10.74, 2.71, 39.28], [-16.18, 6.48, 39.28], [-16.18, 2.71, 39.28], [-9.38, 0.83, 39.28], [-12.11, 4.6, 39.28], [-15.3, 4.6, 39.28], [-17.06, 0.83, 39.28], [-8.9, 4.6, 39.28], [-12.59, 0.83, 39.28], [-17.54, 6.14, 37.73], [-14.82, 6.82, 37.73], [-14.82, 2.38, 37.73], [-17.54, 3.05, 37.73], [-13.46, 4.6, 37.39], [-8.03, 0.83, 37.38], [-8.03, 4.6, 37.38], [-13.46, 0.83, 37.39], [-9.38, 3.05, 37.04], [-12.1, 2.38, 37.04], [-12.1, 6.82, 37.04], [-9.39, 6.14, 37.04], [-16.11, 2.69, 35.52], [-16.09, 6.51, 35.53], [-10.79, 2.73, 35.5], [-10.79, 6.47, 35.51], [-14.79, 4.59, 35.47], [-17.53, 0.84, 35.5], [-9.88, 0.84, 35.51], [-11.61, 4.6, 35.54], [-14.33, 0.85, 35.47], [-7.14, 4.64, 35.47], [-12.14, 2.38, 33.99], [-9.4, 3.07, 33.97], [-9.38, 6.15, 33.99], [-12.11, 6.83, 33.98], [-8.2, 0.85, 33.75], [-13.46, 4.56, 33.42], [-13.39, 0.83, 33.45], [-8.1, 4.6, 33.64], [-14.77, 6.77, 33.25], [-17.56, 6.21, 33.37], [-17.58, 3.0, 33.18], [-14.83, 2.35, 33.13], [-10.75, 6.51, 31.75], [-10.75, 2.68, 31.59], [-16.26, 6.37, 31.9], [-16.28, 2.77, 31.74], [-9.19, 0.87, 31.74], [-11.97, 4.57, 31.75], [-15.36, 4.56, 31.66], [-16.54, 0.78, 31.38], [-8.9, 4.63, 31.74], [-12.33, 0.85, 31.71], [-17.57, 5.96, 30.44], [-17.53, 2.97, 29.99], [-7.74, 0.96, 29.88], [-8.25, 4.67, 29.84], [-9.28, 2.9, 29.56], [-9.63, 6.27, 29.7], [-20.19, 2.9, 48.93], [-20.2, 6.28, 48.93], [-18.74, 0.84, 48.72], [-19.09, 4.6, 48.58], [-6.69, 6.05, 48.35], [-6.69, 3.14, 48.35], [-21.63, 6.51, 46.96], [-21.63, 2.68, 46.94], [-5.45, 6.39, 46.78], [-5.45, 2.81, 46.78], [-20.0, 0.83, 46.89], [-1.09, 4.6, 46.83], [-4.51, 4.6, 46.88], [-5.85, 0.83, 47.17], [-19.78, 4.59, 46.77], [-1.41, 0.83, 46.86], [-17.58, 6.17, 45.28], [-3.93, 6.83, 45.42], [-3.93, 2.37, 45.41], [-17.58, 3.02, 45.28], [-2.58, 4.6, 45.13], [-19.06, 0.83, 44.85], [-18.97, 4.6, 44.89], [-2.52, 0.83, 45.09], [-20.24, 3.03, 44.59], [-1.23, 2.37, 44.59], [-1.23, 6.82, 44.59], [-20.24, 6.16, 44.59], [-5.31, 2.71, 43.07], [-5.31, 6.48, 43.07], [-21.62, 2.71, 43.07], [-21.62, 6.48, 43.07], [-3.94, 4.6, 43.07], [-17.55, 0.83, 43.07], [-20.74, 0.83, 43.07], [-0.74, 4.6, 43.07], [-3.46, 0.83, 43.07], [-18.03, 4.59, 43.07], [-1.23, 2.38, 41.52], [-20.26, 3.05, 41.52], [-20.26, 6.14, 41.52], [-1.23, 6.82, 41.52], [-18.9, 0.83, 41.18], [-2.59, 4.6, 41.18], [-2.59, 0.83, 41.18], [-18.9, 4.6, 41.18], [-3.95, 6.81, 40.83], [-17.54, 6.14, 40.84], [-17.54, 3.05, 40.83], [-3.95, 2.37, 40.84], [-21.62, 6.48, 39.28], [-21.62, 2.71, 39.28], [-5.31, 6.48, 39.28], [-5.31, 2.71, 39.28], [-20.26, 0.83, 39.28], [-1.23, 4.6, 39.28], [-4.43, 4.6, 39.28], [-6.18, 0.83, 39.28], [-19.77, 4.6, 39.28], [-1.72, 0.83, 39.28], [-6.67, 6.14, 37.73], [-3.95, 6.82, 37.73], [-3.95, 2.38, 37.73], [-6.66, 3.05, 37.73], [-2.59, 4.6, 37.39], [-18.9, 0.83, 37.38], [-18.9, 4.6, 37.38], [-2.59, 0.83, 37.39], [-20.26, 3.05, 37.04], [-1.23, 2.38, 37.04], [-1.23, 6.82, 37.04], [-20.26, 6.14, 37.04], [-5.21, 2.68, 35.5], [-5.24, 6.5, 35.51], [-21.67, 2.72, 35.5], [-21.67, 6.46, 35.49], [-3.9, 4.6, 35.44], [-6.63, 0.82, 35.51], [-20.75, 0.82, 35.48], [-0.72, 4.59, 35.54], [-3.44, 0.82, 35.45], [-18.01, 4.55, 35.48], [-1.25, 2.39, 33.97], [-20.26, 3.05, 33.97], [-20.28, 6.13, 33.93], [-1.28, 6.8, 33.98], [-19.06, 0.82, 33.73], [-2.59, 4.61, 33.37], [-2.5, 0.83, 33.42], [-18.96, 4.59, 33.66], [-3.94, 6.85, 33.06], [-6.72, 6.19, 33.16], [-6.7, 2.99, 33.31], [-3.91, 2.39, 33.16], [-21.57, 6.5, 31.61], [-21.57, 2.7, 31.67], [-5.42, 6.41, 31.72], [-5.44, 2.82, 31.81], [-19.97, 0.81, 31.64], [-1.06, 4.62, 31.73], [-4.51, 4.61, 31.64], [-5.76, 0.86, 31.33], [-19.67, 4.56, 31.74], [-1.36, 0.81, 31.72], [-6.67, 6.14, 29.97], [-6.75, 3.25, 30.34], [-18.51, 0.56, 29.82], [-19.01, 4.53, 29.86], [-20.51, 3.15, 29.59], [-20.1, 6.25, 29.54]], "largest_force_eV_per_A": 0.067}, "notes_on_the_results": {"warnings": ["La₂Hf₂O₇'s bare levels, and so the dipole, are those of its partly filled plane, and may be far from a real surface's. So may the line-up, where the crystals hardly bond."]}, "run_times": ["structure search with the learned potential PET-MAD and D3 (370 atoms): 835 s on 16 vCPUs (AMD EPYC).", "r²SCAN+rVV10 potentials and edges of a bulk crystal in our DFT code, 2 runs (5 to 22 atoms): 4 to 9 s each on 16 vCPUs (AMD EPYC).", "HSE06 band edges of a bulk crystal in our DFT code (5 atoms): 8 s on 16 vCPUs (AMD EPYC).", "HSE06 band edges of a bulk crystal in our DFT code (22 atoms): 20 s on 60 vCPUs (AMD EPYC).", "r²SCAN+rVV10 relaxation of a slab in our DFT code (370 atoms): 1,721 s on 60 vCPUs (AMD EPYC).", "r²SCAN+rVV10 single point of a slab in our DFT code (370 atoms): 1,566 s on 60 vCPUs (AMD EPYC).", "r²SCAN+rVV10 relaxation of a slab in our DFT code, 2 runs (150 to 220 atoms): 231 to 258 s each on 16 vCPUs (AMD EPYC, Intel Xeon).", "r²SCAN+rVV10 single point of a slab in our DFT code, 2 runs (150 to 220 atoms): 210 to 292 s each on 16 vCPUs (AMD EPYC)."]}